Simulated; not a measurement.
{"formula": "BiSb9", "space_group": "Cm", "property": "plasma frequency and Fermi velocity", "method": {"name": "r²SCAN+rVV10", "program": "The DFT code and BoltzTraP2 26.3.1", "known_error": "In our tests on 28 metals, its plasma frequencies missed the measured ones by 13% in the median and were mostly too high, most of all in the magnets Fe and FeSn, at 1.7 and 2.6 times the measured."}, "notes": ["The sums over the Fermi surface are at 300 K, without spin–orbit coupling. The plasma frequency is Drude's, unscreened. All electrons are taken to have one mean free path λ, which isn't calculated. Correlations that make electrons heavier are left out."], "caution": "Some of these results are doubtful; see the notes after them.", "values": {"plasma_frequency_eV": 1.72, "rms_fermi_velocity_1e5_m_per_s": 7.1, "resistivity_times_mean_free_path_1e-16_ohm_m2": 126, "lowest_plasma_frequency_eV": 1.63, "highest_plasma_frequency_eV": 1.8, "resistivity_times_mean_free_path_along_best_axis_1e-16_ohm_m2": 121, "resistivity_times_mean_free_path_along_worst_axis_1e-16_ohm_m2": 129}, "structure": {"cell": {"a": 7.53, "b": 21.748, "c": 4.566, "beta": 123.28}, "sites": [["Bi", "2a", 0, 0, 0], ["Sb", "2a", 0.4757, 0, 0.4046], ["Sb", "4b", 0.0064, 0.3996, 0.0105], ["Sb", "4b", 0.4695, 0.1993, 0.4065], ["Sb", "4b", 0.4684, 0.3971, 0.407], ["Sb", "4b", 0.5056, 0.2987, 0.0113]], "relaxed_in": "r²SCAN+rVV10", "starting_structure": "a guess, made by putting other elements into another crystal's structure, and relaxing or resizing it with learned potentials"}, "ground_state": {"method": "r²SCAN+rVV10", "program": "dft", "energy_above_hull_meV_per_atom": 3, "magnetic_order": "none"}, "notes_on_the_results": {"notes": ["The plasma frequency is 1.80 eV along b, 1.72 at 2° from a and 1.63 at 2° from the normal to the ab plane, with a root mean square of 1.72. On their own k-mesh, these sums have 0.070 states per eV and atom at the Fermi level.", "The resistivity times λ is 121 × 10⁻¹⁶ Ω m² along b, 127 at 9° from the normal to the bc plane and 129 at 9° from c, with a harmonic mean of 126.", "These figures aren't quite converged: between the two densest k-meshes that were used, the lowest, the middle and the highest plasma frequency differ by 0.01, 0.11 and 0.12 eV, and their root mean square by 5%.", "A check of the slopes at some points suggests that the interpolation makes the plasma frequency about 4% too low."]}, "run_times": {"this_property": ["r²SCAN+rVV10 single point with band energies, 19 runs (10 atoms, 140 k-points): from 20 s (bands at 84 k-points) to 2.3 min (bands at 1,662 k-points) on 16 vCPUs (AMD EPYC), summing to 26 min.", "BoltzTraP2, band interpolation and Boltzmann transport, 4 runs (10 atoms): from 3 s (6 bands, 84 irreducible k-points) to 11 s (7 bands, 1,475 irreducible k-points) on 4 vCPUs (AMD EPYC), summing to 25 s.", "BoltzTraP2, band interpolation and Boltzmann transport, 2 runs (10 atoms, 7 bands): 72 s (4,102 irreducible k-points) and 12 min (11,633 irreducible k-points) on 32 vCPUs (AMD EPYC).", "Together these used 14 vCPU-hours."]}}